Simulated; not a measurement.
{"formula": "Gd3Si6N11", "space_group": "P4bm", "property": "magnetic ground state among collinear orders", "method": {"name": "r²SCAN", "program": "dft", "known_error": "On compounds whose moments are Gd's in our tests, it told rightly whether a magnet has a net moment or is an antiferromagnet in 74 of 88, and gave a net moment to 14 of the 68 antiferromagnets. Its competing phases and elements may have used any of our builds. Put on one zero, their energies agreed within 0.13 meV per atom in nine of ten, but about one magnetic run in fifty ended in another state."}, "notes": ["The moments are spins alone, and a site's is that within a sphere whose radius is about 0.4 of its atom's shortest bond.", "A label such as Gd1 counts that element's sites, in the structure's order.", "The gap in r²SCAN is typically 20 to 30% too narrow, by our tests."], "caution": "Some of these results are doubtful; see the notes after them.", "structure": {"cell": {"a": 9.958, "c": 4.852}, "sites": [["Gd", "2a", 0, 0, 0], ["Gd", "4c", 0.1822, 0.6822, 0.0134], ["Si", "4c", 0.3815, 0.8815, 0.0644], ["Si", "8d", 0.0794, 0.2087, 0.5527], ["N", "2b", 0.5, 0, 0.0953], ["N", "4c", 0.3476, 0.8476, 0.7165], ["N", "8d", 0.078, 0.2256, 0.1987], ["N", "8d", 0.0796, 0.8194, 0.6714]], "relaxed_in": "r²SCAN", "starting_structure": "a guess, made by putting other elements into another crystal's structure, and relaxing or resizing it with learned potentials"}, "values": {"magnetic_order": "ferrimagnetic", "kind_of_order_is_decided_in_this_method": false, "net_moment_μB_per_formula_unit": 7.0, "magnetisation_T": 0.34, "site_moments_μB": {"Gd1": -6.92, "Gd2": 6.89}, "list_of_orders": [{"order": "spins opposed in all of the Gd1–Gd2 pairs at 3.65 Å, all of the Gd1–Gd1 pairs at 4.85 Å, none of the Gd2–Gd2 pairs at 5.13 Å and none at 5.16 Å", "energy_meV_per_magnetic_atom": -1.1}, {"order": "the ground state's order (spins opposed in all of the Gd1–Gd2 pairs at 3.65 Å, none of the Gd1–Gd1 pairs at 4.85 Å, none of the Gd2–Gd2 pairs at 5.13 Å and none at 5.16 Å)", "energy_meV_per_magnetic_atom": -1.0}, {"order": "spins opposed in 3/4 of the Gd1–Gd2 pairs at 3.65 Å, none of the Gd1–Gd1 pairs at 4.85 Å, half of the Gd2–Gd2 pairs at 5.13 Å and half at 5.16 Å", "energy_meV_per_magnetic_atom": -0.9}, {"order": "parallel spins", "energy_meV_per_magnetic_atom": 0}]}, "ground_state": {"method": "r²SCAN", "program": "dft", "energy_above_hull_meV_per_atom": 0}, "notes_on_the_results": {"notes": ["By their coarse meshes of k-points, the list's energies can be several meV off.", "The magnetic order is undecided, since the lowest states are too close to rank with confidence. One of them has opposed spins and no net moment, and the values are for another. Spins are opposed in all of the Gd1–Gd2 pairs at 3.65 Å and in none of the Gd1–Gd1 pairs at 4.85 Å. The pairs that N bridges at over 140° are Gd–N–Gd at 5.13 Å (162°) and 5.16 Å (140°), all parallel.", "No state is clearly lower than this one, of those found from 16 collinear starts. The list's distances and energies, per Gd, are from rougher runs with fewer k-points, on the structure relaxed from parallel spins. With the full k-points, and relaxed only where that promised a gain, this state lies 1.0 meV per Gd below parallel spins. Relaxing this order promised next to no gain, so its structure is the one to which the parallel start relaxed. The gap depends on the order: in r²SCAN and on the same k-points, another state, with opposed spins and no net moment, has a gap that is 0.09 eV wider. In the rougher runs, an opposed order at −0.8 meV per Gd has a gap in r²SCAN that is 0.21 eV wider than parallel spins'. The list leaves out further states, from −0.8 up."]}}